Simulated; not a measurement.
{"step": "HCHO* → HCO* + H*", "face": "Ir(111)", "method": "r²SCAN+rVV10 single points in two plane-wave PAW programs, our DFT code and VASP 6.6.1 (at 600 eV, mostly on its GW or hard potentials, with real-space projectors and from a rough start in RPBE), on a saddle and the minima on its two sides, as rev-vdW-DF2 made them from a learned potential's path. They share the slab of 96 atoms, the k-mesh and the smearing. Both values are without spin, so that they can be compared. rev-vdW-DF2 found no moment at the saddle, though r²SCAN may have a lower, magnetic state. The minima needn't be the lowest states of the reactants and products, and a star marks what is adsorbed. This tests the programs, and says nothing of the functional's own error.", "bonded": {"before": "C to 1 Ir; O to 1 Ir", "top": "C to 1 Ir; O to 1 Ir", "after": "C to 2 Ir; H to 1 Ir; O to 1 Ir"}, "top_above_the_minimum_before_it_eV": {"our DFT code": 0.08, "VASP": 0.08, "difference": "0.000 eV, of values near zero"}, "top_above_the_minimum_after_it_eV": {"our DFT code": 0.66, "VASP": 0.659, "difference": "0.001 eV, 0.2% of their mean size"}, "run_times": ["r²SCAN+rVV10 single point on a slab in our DFT code, with a search for lower electronic states, 3 runs (100 atoms): 205 to 270 s each on 16 vCPUs (AMD EPYC)."]}